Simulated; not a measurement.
{"series": "Paramagnetic pairs with S on a site of O in wurtzite ZnO, at the charge +2", "what_changes": "its partner (a small v is a vacancy)", "about": "These values are gathered from the members' own records, and the series may have further members that aren't given here. A pair of members is compared in the methods that have both. The methods disagree on it if two put it in opposite orders, each by more than any stated margin, and it's otherwise too close to tell if one is within that margin. Signs are counted likewise. A percentage is null where the mean size is within the margin. Agreement between methods doesn't show that they're right.", "quantities": [{"quantity": "the principal hyperfine coupling of ¹⁷O, for the shell and along the axis where it's largest in HSE06, in MHz", "methods_and_checks": ["These are calculated by DFT in VASP, in HSE06, a dielectric-dependent PBE0, r²SCAN and PBEsol, all at HSE06's static structure, with no spin–orbit coupling. Even in the hybrids, a small isotropic part can be off by tens of per cent or more for that reason, as each record's tests on radicals show. Each cell has one k-point. For the same spin density a coupling goes as 1/S. Against measured couplings, HSE06's median error in size was 7% for nuclei other than transition-metal guests' own, which passed our check, and 39% for those, which missed it: d³ and d⁵ ions were too small, and the d⁷ and d⁸ ions of Co, Ni and Cu too large."], "members": [{"member": "Cu_Zn, S = 1/2", "note": "the PAW file's error in its metal's a is large", "HSE06": -49.0, "DD-PBE0": -48.6, "r²SCAN": -51.5, "PBEsol": -39.4}, {"member": "N_O, S = 1/2", "HSE06": -27.0, "DD-PBE0": -26.9, "r²SCAN": -31.6, "PBEsol": -28.3}], "agreement": {"margin": 1.0, "all methods": {"on_each_member's_sign": {"agree": 2, "disagree": 0}, "on_each_pair's_order": {"agree": 1, "disagree": 0}}, "DD-PBE0 against HSE06": {"on_each_member's_sign": {"agree": 2, "disagree": 0}, "on_each_pair's_order": {"agree": 1, "disagree": 0}, "mean_difference": 0.25, "mean_absolute_difference_as_percent_of_the_mean_size": 0.7, "mean_absolute_difference_in_changes_between_members_as_percent_of_their_mean_size": 1.4}, "r²SCAN against HSE06": {"on_each_member's_sign": {"agree": 2, "disagree": 0}, "on_each_pair's_order": {"agree": 1, "disagree": 0}, "mean_difference": -3.55, "mean_absolute_difference_as_percent_of_the_mean_size": 9.3, "mean_absolute_difference_in_changes_between_members_as_percent_of_their_mean_size": 9.5}, "PBEsol against HSE06": {"on_each_member's_sign": {"agree": 2, "disagree": 0}, "on_each_pair's_order": {"agree": 1, "disagree": 0}, "mean_difference": 4.15, "mean_absolute_difference_as_percent_of_the_mean_size": 14.3, "mean_absolute_difference_in_changes_between_members_as_percent_of_their_mean_size": 49.5}}}, {"quantity": "the principal hyperfine coupling of ⁶⁷Zn, for the shell and along the axis where it's largest in HSE06, in MHz", "methods_and_checks": ["These are calculated by DFT in VASP, in HSE06, a dielectric-dependent PBE0, r²SCAN and PBEsol, all at HSE06's static structure, with no spin–orbit coupling. Even in the hybrids, a small isotropic part can be off by tens of per cent or more for that reason, as each record's tests on radicals show. Each cell has one k-point. For the same spin density a coupling goes as 1/S. Against measured couplings, HSE06's median error in size was 7% for nuclei other than transition-metal guests' own, which passed our check, and 39% for those, which missed it: d³ and d⁵ ions were too small, and the d⁷ and d⁸ ions of Co, Ni and Cu too large."], "members": [{"member": "Cu_Zn, S = 1/2", "note": "the PAW file's error in its metal's a is large", "HSE06": -8.61, "DD-PBE0": -8.54, "r²SCAN": -8.98, "PBEsol": -6.27}, {"member": "N_O, S = 1/2", "HSE06": -16.3, "DD-PBE0": -15.6, "r²SCAN": -15.0, "PBEsol": -4.25}], "agreement": {"margin": 1.0, "all methods": {"on_each_member's_sign": {"agree": 2, "disagree": 0}, "on_each_pair's_order": {"agree": 0, "disagree": 1}}, "DD-PBE0 against HSE06": {"on_each_member's_sign": {"agree": 2, "disagree": 0}, "on_each_pair's_order": {"agree": 1, "disagree": 0}, "mean_difference": 0.385, "mean_absolute_difference_as_percent_of_the_mean_size": 3.1, "mean_absolute_difference_in_changes_between_members_as_percent_of_their_mean_size": 8.2}, "r²SCAN against HSE06": {"on_each_member's_sign": {"agree": 2, "disagree": 0}, "on_each_pair's_order": {"agree": 1, "disagree": 0}, "mean_difference": 0.465, "mean_absolute_difference_as_percent_of_the_mean_size": 6.7, "mean_absolute_difference_in_changes_between_members_as_percent_of_their_mean_size": 21.7}, "PBEsol against HSE06": {"on_each_member's_sign": {"agree": 2, "disagree": 0}, "on_each_pair's_order": {"agree": 0, "disagree": 1}, "mean_difference": 7.2, "mean_absolute_difference_as_percent_of_the_mean_size": 57.8, "mean_absolute_difference_in_changes_between_members_as_percent_of_their_mean_size": 126.3}}}]}